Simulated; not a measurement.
{"material": "P6₃mc InN(10-10) on P6₃mc ZnO(11-20)", "family": "junctions of semiconductors and insulators", "design": {"substrate": "ZnO", "film": "InN", "fit": 1}, "method": "One abrupt interface between two stoichiometric slabs in vacuum, at 0 K, with the film strained to the substrate. Indices are on the axes of each space group's standard setting. Each crystal was relaxed beforehand in r²SCAN+rVV10 in VASP. The learned potential PET-MAD ranked its faces and endings, and with D3 chose the arrangement, and but for magnetic metals and some other magnets set the film's thinning and inner displacements and each slab's far face, which DFT holds as they are. r²SCAN+rVV10 in our DFT code (PAW, 480 eV, dipole correction) relaxed up to 6 Å on each side of the interface, and the same atoms of each slab alone, for up to three pairs of endings. The values are those of the pair with the highest work of separation less the cost of its two cuts, which is the potential's less what the bare slabs gain in DFT. Band edges are those of the unstrained bulk crystals in HSE06, plus any spin–orbit shift from r²SCAN in VASP, lined up by the atoms' potentials in each slab's middle, and followed to the interface along any field there.", "check_against_measurements": {"summary": "The valence offsets were compared with published measurements on 103 pairs, whatever face was measured, and the conduction offsets on 40, many of them derived from measured gaps. They were 0.91 and 0.93 eV off (root mean square). Half of the valence offsets were within 0.38 eV, but 19 missed by over 1 eV, and the worst by 3.9 eV. Sorted afterwards, those with a face that is said to be made neutral by a partly filled plane, or with a warning of a field, did no better than predicting no change, and those with a gap of over 6 eV were about 1.2 eV off. The work and the dipole are unchecked. About a fifth of the library was added after this comparison: most of its magnets, ordered alloys and semimetals, every crystal of over 24 atoms, and those with Pr, Nd or a noble gas.", "properties": {"valence offset": {"bar": "missed, with a mean error in a change of 0.92 eV, against a bar of 0.35 and 1.76 for predicting no change", "least_change_taken_as_resolved": "0.95 eV"}, "conduction offset": {"bar": "missed, with a mean error in a change of 0.70 eV, against a bar of 0.35 and 1.42 for predicting no change", "least_change_taken_as_resolved": "0.95 eV"}}}, "warnings": ["Nothing tests how far the two crystals would react in time, or whether this interface could be grown. Other faces, endings or oxygen contents can give very different values."], "caution": "Some of these results are doubtful; see the notes after them.", "substrate": {"formula": "ZnO", "space_group": "P6_3mc", "lattice_lengths_A": [3.232, 3.232, 5.202], "face": "(11-20)", "cells_in_the_ending": 1, "outer_planes_before_relaxing": "Zn₂O₂, Zn₂O₂ at 1.6 Å", "on_the_relaxed_bare_face": "each element's outermost atom lies at a depth of 0.0 Å for O and 0.2 Å for Zn", "hse06_gap_eV": 2.52, "r2scan_rvv10_gap_without_spin_orbit_coupling_eV": 1.19, "spin_orbit_coupling_included": true, "bare_ionisation_energy_eV": 7.15, "bare_electron_affinity_eV": 4.63}, "film": {"formula": "InN", "space_group": "P6_3mc", "lattice_lengths_A": [3.54, 3.54, 5.723], "face": "(10-10)", "cells_in_the_ending": 1, "outer_planes_before_relaxing": "InN, InN at 1.0 Å", "on_the_relaxed_bare_face": "each element's outermost atom lies at a depth of 0.0 Å for N and 0.3 Å for In", "note": "The lattice lengths are the unstrained crystal's, and the bare levels the strained film's.", "hse06_gap_eV": 0.68, "r2scan_rvv10_gap_without_spin_orbit_coupling_eV": 0.04, "spin_orbit_coupling_included": true, "bare_ionisation_energy_eV": 5.92, "bare_electron_affinity_eV": 5.24}, "fit": "3 cells of InN(10-10) on 2 of ZnO(11-20), with [0001] along [1-100], in 58.2 Å² and 208 atoms; the film is strained by −2.1% and −2.2% in the plane and +2.0% along its normal", "values": {"valence_offset_eV": 0.95, "conduction_offset_eV": -0.89, "work_of_separation_J_per_m2": 1.56, "shortest_distance_across_A": 1.96, "interface_dipole_eV": -0.28, "alignment": "straddling (type I), with the lower conduction edge in InN and the higher valence edge in InN"}, "standard_errors": {}, "definitions": {"valence_offset_eV": "The film's valence edge less the substrate's.", "conduction_offset_eV": "The film's conduction edge less the substrate's.", "work_of_separation_J_per_m2": "The energy to part the interface into two relaxed slabs, with the film still strained.", "shortest_distance_across_A": "The shortest distance between an atom of the substrate and one of the film.", "interface_dipole_eV": "How far joining raises the film's levels against the substrate's, from where a common vacuum level puts them."}, "search": ["the learned potential PET-MAD, with D3's dispersion, relaxed 32 placings, and has a work of separation of 1.48 J/m² for this one", "ZnO ends, before relaxing and in one cell of its face, in Zn₂O₂, Zn₂O₂ at 1.6 Å", "InN ends, before relaxing and in one cell of its face, in InN, InN at 1.0 Å"], "other_endings": [], "bonding": "shortest distance across 1.96 Å (N–Zn, the film's atom first); contacts within 1.17 times their covalent radii and 0.7 Å of both atoms' shortest: N–Zn 3.4 per nm² at 1.96–1.99 Å, In–O 3.4 per nm² at 2.12–2.19 Å, In–Zn 1.7 per nm² at 2.87 Å", "structure": {"cell_A": [[0.0, 5.598, 0.0], [-10.404, 0.0, 0.0], [0.0, 0.0, 60.48]], "symbols": "Zn Zn O O Zn Zn O O Zn Zn O O Zn Zn O O Zn Zn O O Zn Zn O O Zn Zn O O Zn Zn O O Zn Zn O O Zn Zn O O Zn Zn O O Zn Zn O O Zn Zn O O Zn Zn O O Zn Zn O O Zn Zn O O Zn Zn O O Zn Zn O O Zn Zn O O Zn Zn O O Zn Zn O O Zn Zn O O Zn Zn O O Zn Zn O O Zn Zn O O Zn Zn O O Zn Zn O O Zn Zn O O In N In N In N In N In N In N In N In N In N In N In N In N In N In N In N In N In N In N In N In N In N In N In N In N In N In N In N In N In N In N In N In N In N In N In N In N In N In N In N In N In N In N In N In N In N In N In N In N", "substrate_atoms": 112, "positions_from_the_learned_potential_A": [[-5.34, 0.71, 7.52], [-2.74, 4.9, 7.52], [-1.96, 0.98, 7.27], [-4.56, 4.63, 7.27], [-5.2, 3.69, 8.84], [-2.6, 1.91, 8.84], [-1.97, 3.76, 8.89], [-4.57, 1.84, 8.89], [-5.21, 0.92, 10.52], [-2.61, 4.68, 10.52], [-1.98, 0.95, 10.49], [-4.58, 4.65, 10.49], [-5.2, 3.73, 12.11], [-2.6, 1.87, 12.11], [-1.97, 3.73, 12.11], [-4.57, 1.87, 12.11], [-5.2, 0.93, 13.73], [-2.6, 4.66, 13.73], [-1.97, 0.93, 13.73], [-4.57, 4.66, 13.73], [-5.2, 3.73, 15.34], [-2.6, 1.87, 15.34], [-1.97, 3.73, 15.34], [-4.57, 1.87, 15.34], [-5.2, 0.93, 16.96], [-2.6, 4.66, 16.96], [-1.97, 0.93, 16.96], [-4.57, 4.66, 16.96], [-5.2, 3.73, 18.58], [-2.6, 1.87, 18.58], [-1.97, 3.73, 18.58], [-4.57, 1.87, 18.58], [-5.2, 0.93, 20.19], [-2.6, 4.66, 20.19], [-1.97, 0.93, 20.19], [-4.57, 4.66, 20.19], [-5.2, 3.73, 21.81], [-2.6, 1.87, 21.81], [-1.97, 3.73, 21.81], [-4.57, 1.87, 21.81], [-5.19, 0.93, 23.42], [-2.61, 4.66, 23.41], [-1.97, 0.92, 23.4], [-4.59, 4.66, 23.45], [-5.18, 3.73, 25.08], [-2.58, 1.85, 24.99], [-2.01, 3.72, 25.0], [-4.56, 1.86, 25.05], [-5.15, 0.88, 26.63], [-2.53, 4.58, 26.74], [-2.06, 0.86, 26.64], [-4.54, 4.62, 26.75], [-5.37, 3.93, 28.39], [-2.85, 2.06, 27.97], [-1.63, 3.41, 27.94], [-4.73, 1.9, 28.32], [-0.14, 0.71, 7.52], [-7.94, 4.9, 7.52], [-7.16, 0.98, 7.27], [-9.76, 4.63, 7.27], [-0.0, 3.69, 8.84], [-7.8, 1.91, 8.84], [-7.17, 3.76, 8.89], [-9.77, 1.84, 8.89], [-0.01, 0.92, 10.52], [-7.81, 4.68, 10.52], [-7.19, 0.95, 10.49], [-9.79, 4.65, 10.49], [-10.4, 3.73, 12.11], [-7.8, 1.87, 12.11], [-7.18, 3.73, 12.11], [-9.78, 1.87, 12.11], [-10.4, 0.93, 13.73], [-7.8, 4.66, 13.73], [-7.18, 0.93, 13.73], [-9.78, 4.66, 13.73], [-10.4, 3.73, 15.34], [-7.8, 1.87, 15.34], [-7.18, 3.73, 15.34], [-9.78, 1.87, 15.34], [-10.4, 0.93, 16.96], [-7.8, 4.66, 16.96], [-7.18, 0.93, 16.96], [-9.78, 4.66, 16.96], [-10.4, 3.73, 18.58], [-7.8, 1.87, 18.58], [-7.18, 3.73, 18.58], [-9.78, 1.87, 18.58], [-10.4, 0.93, 20.19], [-7.8, 4.66, 20.19], [-7.18, 0.93, 20.19], [-9.78, 4.66, 20.19], [-10.4, 3.73, 21.81], [-7.8, 1.87, 21.81], [-7.18, 3.73, 21.81], [-9.78, 1.87, 21.81], [-10.4, 0.93, 23.44], [-7.82, 4.65, 23.4], [-7.16, 0.9, 23.37], [-9.79, 4.66, 23.44], [-0.04, 3.76, 25.09], [-7.84, 1.87, 24.9], [-7.16, 3.7, 24.98], [-9.8, 1.88, 25.08], [-0.1, 0.98, 26.72], [-7.86, 4.67, 26.55], [-7.1, 0.86, 26.46], [-9.81, 4.74, 26.66], [-10.21, 3.85, 28.42], [-7.85, 2.03, 27.7], [-7.26, 3.71, 28.1], [-9.65, 1.85, 28.28], [-2.3, 3.85, 52.89], [-2.29, 1.84, 53.21], [-0.56, 1.25, 52.18], [-0.56, 4.71, 52.08], [-4.03, 4.02, 49.99], [-4.03, 1.88, 50.07], [-2.29, 1.26, 48.99], [-2.3, 4.7, 48.96], [-2.29, 4.04, 46.92], [-2.29, 1.89, 46.93], [-0.56, 1.24, 45.85], [-0.56, 4.69, 45.84], [-4.03, 4.04, 43.79], [-4.03, 1.89, 43.8], [-2.29, 1.24, 42.72], [-2.29, 4.69, 42.71], [-2.29, 4.04, 40.66], [-2.29, 1.89, 40.67], [-0.56, 1.24, 39.59], [-0.56, 4.69, 39.58], [-4.03, 4.04, 37.53], [-4.03, 1.89, 37.54], [-2.29, 1.24, 36.46], [-2.29, 4.69, 36.46], [-2.3, 4.05, 34.43], [-2.29, 1.9, 34.44], [-0.51, 1.24, 33.45], [-0.54, 4.7, 33.42], [-4.02, 4.09, 31.38], [-4.07, 1.96, 31.43], [-2.28, 1.17, 30.68], [-2.31, 4.76, 30.4], [-5.76, 3.85, 52.89], [-5.76, 1.84, 53.21], [-4.03, 1.25, 52.18], [-4.03, 4.71, 52.08], [-7.5, 4.02, 49.99], [-7.5, 1.88, 50.07], [-5.76, 1.26, 48.99], [-5.76, 4.7, 48.96], [-5.76, 4.04, 46.92], [-5.76, 1.89, 46.93], [-4.03, 1.24, 45.85], [-4.03, 4.69, 45.84], [-7.5, 4.04, 43.79], [-7.5, 1.89, 43.8], [-5.76, 1.24, 42.72], [-5.76, 4.69, 42.71], [-5.76, 4.04, 40.66], [-5.76, 1.89, 40.67], [-4.03, 1.24, 39.59], [-4.03, 4.69, 39.58], [-7.5, 4.04, 37.53], [-7.5, 1.89, 37.54], [-5.76, 1.24, 36.46], [-5.76, 4.69, 36.46], [-5.84, 4.05, 34.38], [-5.83, 1.9, 34.42], [-4.07, 1.25, 33.46], [-4.06, 4.71, 33.44], [-7.52, 4.01, 30.95], [-7.47, 1.85, 31.09], [-5.62, 1.2, 30.2], [-5.64, 4.69, 30.18], [-9.23, 3.85, 52.89], [-9.23, 1.84, 53.21], [-7.5, 1.25, 52.18], [-7.5, 4.71, 52.08], [-0.56, 4.02, 49.99], [-0.56, 1.88, 50.07], [-9.23, 1.26, 48.99], [-9.23, 4.7, 48.96], [-9.23, 4.04, 46.92], [-9.23, 1.89, 46.93], [-7.5, 1.24, 45.85], [-7.5, 4.69, 45.84], [-0.56, 4.04, 43.79], [-0.56, 1.89, 43.8], [-9.23, 1.24, 42.72], [-9.23, 4.69, 42.71], [-9.23, 4.04, 40.66], [-9.23, 1.89, 40.67], [-7.5, 1.24, 39.59], [-7.5, 4.69, 39.58], [-0.56, 4.04, 37.53], [-0.56, 1.89, 37.54], [-9.23, 1.24, 36.46], [-9.23, 4.69, 36.46], [-9.16, 4.05, 34.39], [-9.15, 1.89, 34.41], [-7.48, 1.22, 33.21], [-7.51, 4.66, 33.14], [-0.59, 4.06, 31.37], [-0.48, 1.93, 31.41], [-9.31, 1.11, 30.24], [-9.39, 4.6, 30.09]], "relaxed_positions_A": [[-5.34, 0.71, 7.52], [-2.74, 4.9, 7.52], [-1.96, 0.98, 7.27], [-4.56, 4.63, 7.27], [-5.2, 3.69, 8.84], [-2.6, 1.91, 8.84], [-1.97, 3.76, 8.89], [-4.57, 1.84, 8.89], [-5.21, 0.92, 10.52], [-2.61, 4.68, 10.52], [-1.98, 0.95, 10.49], [-4.58, 4.65, 10.49], [-5.2, 3.73, 12.11], [-2.6, 1.87, 12.11], [-1.97, 3.73, 12.11], [-4.57, 1.87, 12.11], [-5.2, 0.93, 13.73], [-2.6, 4.66, 13.73], [-1.97, 0.93, 13.73], [-4.57, 4.66, 13.73], [-5.2, 3.73, 15.34], [-2.6, 1.87, 15.34], [-1.97, 3.73, 15.34], [-4.57, 1.87, 15.34], [-5.2, 0.93, 16.96], [-2.6, 4.66, 16.96], [-1.97, 0.93, 16.96], [-4.57, 4.66, 16.96], [-5.2, 3.73, 18.58], [-2.6, 1.87, 18.58], [-1.97, 3.73, 18.58], [-4.57, 1.87, 18.58], [-5.2, 0.93, 20.19], [-2.6, 4.66, 20.19], [-1.97, 0.93, 20.19], [-4.57, 4.66, 20.19], [-5.2, 3.73, 21.81], [-2.6, 1.87, 21.81], [-1.97, 3.73, 21.81], [-4.57, 1.87, 21.81], [-5.19, 0.93, 23.43], [-2.62, 4.66, 23.41], [-1.96, 0.92, 23.4], [-4.59, 4.66, 23.45], [-5.19, 3.73, 25.09], [-2.58, 1.86, 24.99], [-2.0, 3.72, 25.0], [-4.56, 1.86, 25.05], [-5.15, 0.88, 26.64], [-2.53, 4.59, 26.73], [-2.06, 0.87, 26.64], [-4.53, 4.62, 26.74], [-5.35, 3.94, 28.39], [-2.85, 2.07, 27.97], [-1.63, 3.43, 27.95], [-4.73, 1.9, 28.32], [-0.14, 0.71, 7.52], [-7.94, 4.9, 7.52], [-7.16, 0.98, 7.27], [-9.76, 4.63, 7.27], [-0.0, 3.69, 8.84], [-7.8, 1.91, 8.84], [-7.17, 3.76, 8.89], [-9.77, 1.84, 8.89], [-0.01, 0.92, 10.52], [-7.81, 4.68, 10.52], [-7.19, 0.95, 10.49], [-9.79, 4.65, 10.49], [-10.4, 3.73, 12.11], [-7.8, 1.87, 12.11], [-7.18, 3.73, 12.11], [-9.78, 1.87, 12.11], [-10.4, 0.93, 13.73], [-7.8, 4.66, 13.73], [-7.18, 0.93, 13.73], [-9.78, 4.66, 13.73], [-10.4, 3.73, 15.34], [-7.8, 1.87, 15.34], [-7.18, 3.73, 15.34], [-9.78, 1.87, 15.34], [-10.4, 0.93, 16.96], [-7.8, 4.66, 16.96], [-7.18, 0.93, 16.96], [-9.78, 4.66, 16.96], [-10.4, 3.73, 18.58], [-7.8, 1.87, 18.58], [-7.18, 3.73, 18.58], [-9.78, 1.87, 18.58], [-10.4, 0.93, 20.19], [-7.8, 4.66, 20.19], [-7.18, 0.93, 20.19], [-9.78, 4.66, 20.19], [-10.4, 3.73, 21.81], [-7.8, 1.87, 21.81], [-7.18, 3.73, 21.81], [-9.78, 1.87, 21.81], [-10.4, 0.93, 23.44], [-7.82, 4.65, 23.41], [-7.16, 0.9, 23.38], [-9.79, 4.66, 23.44], [-0.04, 3.76, 25.09], [-7.84, 1.87, 24.91], [-7.16, 3.7, 24.98], [-9.8, 1.88, 25.08], [-0.1, 0.98, 26.73], [-7.86, 4.67, 26.56], [-7.1, 0.86, 26.46], [-9.81, 4.74, 26.66], [-10.2, 3.86, 28.43], [-7.84, 2.03, 27.71], [-7.25, 3.71, 28.1], [-9.65, 1.85, 28.28], [-2.29, 3.85, 52.9], [-2.29, 1.84, 53.22], [-0.56, 1.24, 52.19], [-0.56, 4.71, 52.09], [-4.03, 4.02, 50.0], [-4.03, 1.88, 50.08], [-2.29, 1.26, 49.0], [-2.29, 4.7, 48.97], [-2.29, 4.04, 46.93], [-2.29, 1.89, 46.94], [-0.56, 1.24, 45.86], [-0.56, 4.69, 45.85], [-4.03, 4.04, 43.8], [-4.03, 1.89, 43.81], [-2.29, 1.24, 42.73], [-2.29, 4.69, 42.72], [-2.29, 4.04, 40.67], [-2.29, 1.89, 40.68], [-0.56, 1.24, 39.6], [-0.56, 4.69, 39.59], [-4.03, 4.04, 37.54], [-4.03, 1.89, 37.55], [-2.29, 1.24, 36.47], [-2.29, 4.69, 36.46], [-2.3, 4.05, 34.44], [-2.29, 1.9, 34.45], [-0.52, 1.24, 33.46], [-0.54, 4.7, 33.43], [-4.03, 4.09, 31.39], [-4.06, 1.96, 31.43], [-2.27, 1.17, 30.64], [-2.3, 4.75, 30.42], [-5.76, 3.85, 52.9], [-5.76, 1.84, 53.22], [-4.03, 1.24, 52.19], [-4.03, 4.71, 52.09], [-7.5, 4.02, 50.0], [-7.5, 1.88, 50.08], [-5.76, 1.26, 49.0], [-5.76, 4.7, 48.97], [-5.76, 4.04, 46.93], [-5.76, 1.89, 46.94], [-4.03, 1.24, 45.86], [-4.03, 4.69, 45.85], [-7.49, 4.04, 43.8], [-7.49, 1.89, 43.81], [-5.76, 1.24, 42.73], [-5.76, 4.69, 42.72], [-5.76, 4.04, 40.67], [-5.76, 1.89, 40.68], [-4.03, 1.24, 39.6], [-4.03, 4.69, 39.59], [-7.49, 4.04, 37.54], [-7.49, 1.89, 37.55], [-5.76, 1.24, 36.47], [-5.76, 4.69, 36.46], [-5.84, 4.05, 34.39], [-5.83, 1.9, 34.42], [-4.06, 1.25, 33.46], [-4.06, 4.71, 33.45], [-7.52, 4.01, 30.95], [-7.47, 1.85, 31.09], [-5.62, 1.2, 30.2], [-5.64, 4.7, 30.18], [-9.23, 3.85, 52.9], [-9.23, 1.84, 53.22], [-7.49, 1.24, 52.19], [-7.5, 4.71, 52.09], [-0.56, 4.02, 50.0], [-0.56, 1.88, 50.08], [-9.23, 1.26, 49.0], [-9.23, 4.7, 48.97], [-9.23, 4.04, 46.93], [-9.23, 1.89, 46.94], [-7.49, 1.24, 45.86], [-7.49, 4.69, 45.85], [-0.56, 4.04, 43.8], [-0.56, 1.89, 43.81], [-9.23, 1.24, 42.73], [-9.23, 4.69, 42.72], [-9.23, 4.04, 40.67], [-9.23, 1.89, 40.68], [-7.49, 1.24, 39.6], [-7.49, 4.69, 39.59], [-0.56, 4.04, 37.54], [-0.56, 1.89, 37.55], [-9.23, 1.24, 36.47], [-9.23, 4.69, 36.46], [-9.16, 4.05, 34.4], [-9.14, 1.89, 34.42], [-7.48, 1.22, 33.21], [-7.51, 4.66, 33.14], [-0.58, 4.06, 31.39], [-0.49, 1.93, 31.42], [-9.31, 1.11, 30.24], [-9.39, 4.61, 30.09]], "largest_force_eV_per_A": 0.025}, "notes_on_the_results": {"warnings": ["r²SCAN all but closes InN's gap, so its edges are less sure."]}, "run_times": ["structure search with the learned potential PET-MAD and D3 (208 atoms): 372 s on 16 vCPUs (AMD EPYC).", "r²SCAN+rVV10 potentials and edges of a bulk crystal in our DFT code, 2 runs (4 atoms): 4 s each on 16 vCPUs (AMD EPYC).", "HSE06 band edges of a bulk crystal in our DFT code, 2 runs (4 atoms): 6 to 13 s each on 16 vCPUs (AMD EPYC, Intel Xeon).", "r²SCAN+rVV10 relaxation of a slab in our DFT code, 3 runs (96 to 208 atoms): 72 to 440 s each on 16 vCPUs (AMD EPYC).", "r²SCAN+rVV10 single point of a slab in our DFT code, 3 runs (96 to 208 atoms): 31 to 230 s each on 16 vCPUs (AMD EPYC, Intel Xeon)."]}